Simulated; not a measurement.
{"formula": "MnPd2Pt5", "space_group": "I4/mmm", "property": "Bader charges", "method": {"name": "r²SCAN, with Bader's analysis of the density", "program": "our DFT code", "known_error": "In our tests on over 100 crystals, our DFT code's and VASP's mean charges of an element differed by 0.01 e in the median, and by about 0.3 e at most, in perchlorates, where our DFT code's match a calculation with all the electrons."}, "notes": ["A Bader charge is not an oxidation state: in a salt it's usually smaller, and in an alloy it also counts how the atoms share the space.", "Our own script averages the atoms' charges, and gives any maximum of the density on a bond between two like atoms of a non-metal or metalloid to those atoms.", "Electrons between the atoms, as in an electride, count as an atom's unless the density has a maximum there.", "The values leave out spin–orbit coupling.", "The remaining notes are on the crystal's structure and ground state.", "r²SCAN can give a metal moments that are too large, or that the real one lacks, and can choose the wrong order."], "values": {"mean_charges_e": {"Mn": 1.14, "Pd": 0.09, "Pt": -0.26}, "mean_basin_volumes_Å3": {"Mn": 9.4, "Pd": 14.2, "Pt": 16.5}}, "structure": {"cell": {"a": 3.904, "c": 15.776}, "sites": [["Mn", "2a", 0, 0, 0], ["Pd", "4e", 0, 0, 0.2533], ["Pt", "2b", 0, 0, 0.5], ["Pt", "8g", 0, 0.5, 0.1224]], "relaxed_in": "r²SCAN", "starting_structure": "a guess, made by putting other elements into another crystal's structure, and relaxing or resizing it with learned potentials"}, "ground_state": {"method": "r²SCAN", "program": "our DFT code", "energy_above_hull_meV_per_atom": 0, "magnetic_order": "ferromagnetic"}, "run_times": {"this_property": ["Our DFT code, r²SCAN single point with Bader charges (8 atoms, 800 k-points, spin-polarised): 87 s on 4 vCPUs (AMD EPYC)."]}}